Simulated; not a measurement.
{"material": "P-43m Cu₃TaTe₄(110) on Imma NiFe₂O₄(100) [spinel (110)]", "family": "junctions of semiconductors and insulators", "design": {"substrate": "NiFe2O4", "film": "Cu3TaTe4", "fit": 1}, "method": "One abrupt interface between two stoichiometric slabs in vacuum, at 0 K, with the film strained to the substrate. Indices are on the axes of each space group's standard setting. Each crystal was relaxed beforehand in r²SCAN+rVV10 in VASP. The learned potential PET-MAD ranked its faces and endings, and with D3 chose the arrangement, and but for magnetic metals and some other magnets set the film's thinning and inner displacements and each slab's far face, which DFT holds as they are. r²SCAN+rVV10 in our DFT code (PAW, 480 eV, dipole correction) relaxed up to 6 Å on each side of the interface, and the same atoms of each slab alone, for up to three pairs of endings. The values are those of the pair with the highest work of separation less the cost of its two cuts, which is the potential's less what the bare slabs gain in DFT. That pair's bare film is then compared, by its shape, with a table, made once beforehand, of the substrates that this library's calculations relaxed for the same cut of its face. Here the most like of them lies clearly above the lowest in a cell that tiles this one, of those with no more paired anions. So the film is also started from that lowest slab, strained to fit, and relaxed and run in the same way as the search's. It ends 0.12 J/m² lower, so the work of separation, the film's bare levels and the dipole are that film's. The field that carries the film's band edges to the interface in the joined cell is still fitted with the search's own film. Band edges are those of the unstrained bulk crystals in HSE06, plus any spin–orbit shift, lined up by the atoms' potentials in each slab's middle, and followed to the interface along any field there. The spin–orbit shifts of Cu₃TaTe₄ are from r²SCAN in VASP.", "check_against_measurements": {"summary": "The valence offsets were compared with published measurements on 103 pairs, whatever face was measured, and the conduction offsets on 40, many of them derived from measured gaps. They were 0.91 and 0.93 eV off (root mean square). Half of the valence offsets were within 0.38 eV, but 19 missed by over 1 eV, and the worst by 3.9 eV. Sorted afterwards, those with a face that is said to be made neutral by a partly filled plane, or with a warning of a field, did no better than predicting no change, and those with a gap of over 6 eV were about 1.2 eV off. The work and the dipole are unchecked. About a fifth of the library was added after this comparison: most of its magnets, ordered alloys and semimetals, every crystal of over 24 atoms, and those with Pr, Nd or a noble gas.", "properties": {"valence offset": {"bar": "missed, with a mean error in a change of 0.92 eV, against a bar of 0.35 and 1.76 for predicting no change", "least_change_taken_as_resolved": "0.95 eV"}, "conduction offset": {"bar": "missed, with a mean error in a change of 0.70 eV, against a bar of 0.35 and 1.42 for predicting no change", "least_change_taken_as_resolved": "0.95 eV"}}}, "warnings": ["HSE06 can miss a magnet's gap by over 1 eV. It makes those of iron(III)'s and chromium(III)'s oxides too wide, and those of manganese(II)'s compounds too narrow.", "NiFe₂O₄ is an ordered cell, which stands for a crystal whose mixed atoms are usually disordered.", "Nothing tests how far the two crystals would react in time, or whether this interface could be grown. Other faces, endings or oxygen contents can give very different values."], "caution": "Some of these results are doubtful; see the notes after them.", "substrate": {"formula": "NiFe2O4", "space_group": "Imma", "lattice_lengths_A": [5.864, 5.865, 8.24], "face": "(100)", "cells_in_the_ending": 1, "outer_planes_before_relaxing": "FeO₂, Ni₂Fe₂O₄ at 1.5 Å, Fe₂O₄ at 3.0 Å (the cut goes through a plane of Fe₂O₄, and leaves it partly filled, with FeO₂)", "on_the_relaxed_bare_face": "each element's outermost atom lies at a depth of 0.0 Å for O, 0.2 Å for Fe and 1.5 Å for Ni", "hse06_gap_eV": 2.51, "r2scan_rvv10_gap_without_spin_orbit_coupling_eV": 0.65, "spin_orbit_coupling_included": false, "bare_ionisation_energy_eV": 6.82, "bare_electron_affinity_eV": 4.3}, "film": {"formula": "Cu3TaTe4", "space_group": "P-43m", "lattice_lengths_A": [5.907, 5.907, 5.907], "face": "(110)", "cells_in_the_ending": 1, "outer_planes_before_relaxing": "CuTe, CuTaTe₂ at 2.2 Å (the cut goes through a plane of Cu₂Te₂, and leaves it partly filled, with CuTe)", "on_the_relaxed_bare_face": "each element's outermost atom lies at a depth of 0.0 Å for Te, 2.0 Å for Ta and 2.1 Å for Cu", "note": "The lattice lengths are the unstrained crystal's, and the bare levels the strained film's.", "hse06_gap_eV": 1.63, "r2scan_rvv10_gap_without_spin_orbit_coupling_eV": 1.26, "spin_orbit_coupling_included": true, "bare_ionisation_energy_eV": 5.72, "bare_electron_affinity_eV": 4.09}, "fit": "1 cell of Cu₃TaTe₄(110) on 1 of NiFe₂O₄(100), with [001] along [010], in 48.3 Å² and 160 atoms; the film is strained by −0.7% and −1.4% in the plane and +0.9% along its normal", "values": {"valence_offset_eV": 1.23, "conduction_offset_eV": 0.35, "work_of_separation_J_per_m2": 0.98, "shortest_distance_across_A": 1.93, "interface_dipole_eV": 0.13, "alignment": "staggered (type II), with the lower conduction edge in NiFe₂O₄ and the higher valence edge in Cu₃TaTe₄"}, "standard_errors": {}, "definitions": {"valence_offset_eV": "The film's valence edge less the substrate's.", "conduction_offset_eV": "The film's conduction edge less the substrate's.", "work_of_separation_J_per_m2": "The energy to part the interface into two relaxed slabs, with the film still strained.", "shortest_distance_across_A": "The shortest distance between an atom of the substrate and one of the film.", "interface_dipole_eV": "How far joining raises the film's levels against the substrate's, from where a common vacuum level puts them."}, "search": ["the learned potential PET-MAD, with D3's dispersion, relaxed 32 placings, and has a work of separation of 1.01 J/m² for this one, against its own bare slabs", "NiFe₂O₄ ends, before relaxing and in one cell of its face, in FeO₂, Ni₂Fe₂O₄ at 1.5 Å, Fe₂O₄ at 3.0 Å (the cut goes through a plane of Fe₂O₄, and leaves it partly filled, with FeO₂)", "Cu₃TaTe₄ ends, before relaxing and in one cell of its face, in CuTe, CuTaTe₂ at 2.2 Å (the cut goes through a plane of Cu₂Te₂, and leaves it partly filled, with CuTe)", "NiFe₂O₄'s indices are on its ordered cell's axes, and its (100) is the (110) face of its parent spinel", "the potential has no spin, and was given Mg in place of Ni and Ga in place of Fe"], "other_endings": [], "bonding": "shortest distance across 1.93 Å (Cu–O, the film's atom first); contacts within 1.17 times their covalent radii and 0.7 Å of both atoms' shortest: Cu–O 2.1 per nm² at 1.93 Å, Ta–O 2.1 per nm² at 2.13 Å, Te–Fe 4.1 per nm² at 2.71–2.79 Å", "magnetism": ["bulk NiFe₂O₄ is ferrimagnetic, with 1.5 µB on Ni, 4.0 µB on Fe and 3.8 µB on Fe (opposed) and 2.0 µB for each formula unit, which came lowest from 7 collinear starts in VASP's r²SCAN before it was relaxed, by 57 meV for each magnetic atom; longer and non-collinear orders weren't tried, and the real crystal's may differ", "in our DFT code's spheres, which differ from VASP's, its magnetic atoms nearest the interface have 3.6 µB on Fe, against 3.4 µB on Fe at the bare face; inside the slab they have 3.5 to 3.8 µB on Fe and 1.6 µB on Ni", "with spins started as in the bulk, the joined cell has 31.9 µB, and its parts 32.0"], "moments_of_the_structures_atoms_bohr_magnetons": [0.05, 3.33, 0.25, 1.54, 1.54, -3.25, -3.5, 0.04, 0.06, 0.04, 0.06, 0.04, 0.11, 3.68, 3.71, -0.02, 0.1, 1.55, 1.55, -3.53, -3.49, 0.12, 0.06, 0.12, 0.06, 0.04, 0.04, 3.8, 3.8, 0.05, 0.02, 1.55, 1.55, -3.53, -3.53, 0.1, 0.11, 0.1, 0.11, 0.04, 0.04, 3.81, 3.81, 0.04, 0.04, 1.55, 1.55, -3.53, -3.52, 0.11, 0.1, 0.11, 0.1, 0.04, 0.04, 3.81, 3.8, 0.04, 0.04, 1.55, 1.55, -3.52, -3.52, 0.11, 0.1, 0.11, 0.1, 0.04, 0.04, 3.8, 3.8, 0.04, 0.04, 1.55, 1.55, -3.52, -3.53, 0.1, 0.11, 0.1, 0.11, 0.03, 0.04, 3.8, 3.8, 0.04, 0.05, 1.55, 1.55, -3.53, -3.52, 0.11, 0.07, 0.12, 0.07, 0.06, 0.01, 3.72, 3.71, 0.13, 0.04, 1.49, 1.52, -3.35, -3.47, 0.01, 0.07, 0.01, 0.13, 0.22, 3.56, 0.03, 0.0, 0.0, 0.0, 0.0, 0.0, 0.0, 0.0, 0.0, 0.0, 0.0, 0.0, 0.0, 0.0, 0.0, 0.0, 0.0, 0.0, 0.0, 0.0, 0.0, 0.0, 0.0, 0.0, 0.0, 0.0, 0.0, 0.0, 0.0, -0.0, 0.0, 0.0, 0.0, 0.0, 0.0, 0.0, 0.0, 0.0, 0.0, -0.0, 0.0, 0.01, 0.0, 0.0, -0.01, 0.0, 0.04, 0.02, -0.04], "structure": {"cell_A": [[5.865, 0.0, 0.0], [0.0, 8.24, 0.0], [0.0, 0.0, 64.0]], "symbols": "O Fe O Ni Ni Fe Fe O O O O O O Fe Fe O O Ni Ni Fe Fe O O O O O O Fe Fe O O Ni Ni Fe Fe O O O O O O Fe Fe O O Ni Ni Fe Fe O O O O O O Fe Fe O O Ni Ni Fe Fe O O O O O O Fe Fe O O Ni Ni Fe Fe O O O O O O Fe Fe O O Ni Ni Fe Fe O O O O O O Fe Fe O O Ni Ni Fe Fe O O O O O Fe O Te Cu Cu Ta Te Te Te Cu Cu Te Cu Ta Te Te Te Cu Cu Te Cu Ta Te Te Te Cu Cu Te Cu Ta Te Te Te Cu Cu Te Cu Ta Te Te Te Cu Cu Te Cu Ta Te Te Cu Te", "substrate_atoms": 112, "positions_from_the_learned_potential_A": [[1.46, 0.15, 7.35], [1.47, 1.89, 7.6], [1.47, 3.67, 7.45], [2.81, 4.22, 8.87], [0.12, 4.22, 8.86], [4.4, 1.18, 9.29], [1.46, 7.28, 8.84], [2.94, 6.17, 8.94], [2.91, 2.11, 8.94], [5.85, 6.17, 8.94], [0.02, 2.11, 8.95], [4.4, 4.18, 10.17], [1.46, 4.0, 10.34], [4.4, 6.18, 10.18], [1.46, 2.09, 10.45], [4.4, 8.12, 10.47], [1.47, 0.17, 10.41], [0.02, 8.2, 11.85], [2.91, 8.2, 11.85], [1.47, 5.12, 11.83], [4.4, 3.23, 11.8], [0.06, 2.06, 11.84], [5.75, 6.16, 11.83], [2.88, 2.06, 11.84], [3.04, 6.16, 11.83], [1.47, 0.07, 13.24], [4.4, 8.17, 13.24], [1.47, 2.06, 13.3], [4.4, 6.18, 13.3], [1.47, 4.05, 13.36], [4.4, 4.19, 13.36], [2.93, 4.12, 14.76], [5.87, 4.12, 14.76], [4.4, 1.01, 14.76], [1.47, 7.23, 14.76], [3.01, 6.16, 14.76], [2.85, 2.08, 14.76], [5.79, 6.16, 14.76], [0.08, 2.08, 14.76], [4.4, 4.19, 16.17], [1.47, 4.05, 16.17], [4.4, 6.18, 16.23], [1.47, 2.06, 16.23], [4.4, 8.17, 16.29], [1.47, 0.07, 16.29], [0.0, 0.0, 17.7], [2.93, 0.0, 17.7], [1.47, 5.13, 17.7], [4.4, 3.11, 17.7], [0.08, 2.04, 17.7], [5.79, 6.2, 17.7], [2.85, 2.04, 17.7], [3.01, 6.2, 17.7], [1.47, 0.07, 19.1], [4.4, 8.17, 19.1], [1.47, 2.06, 19.16], [4.4, 6.18, 19.16], [1.47, 4.05, 19.22], [4.4, 4.19, 19.22], [2.93, 4.12, 20.63], [0.0, 4.12, 20.63], [4.4, 1.01, 20.63], [1.47, 7.23, 20.63], [3.01, 6.16, 20.63], [2.85, 2.08, 20.63], [5.79, 6.16, 20.63], [0.08, 2.08, 20.63], [4.4, 4.19, 22.04], [1.47, 4.05, 22.04], [4.4, 6.18, 22.09], [1.47, 2.06, 22.09], [4.4, 8.17, 22.15], [1.47, 0.07, 22.15], [0.0, 0.0, 23.56], [2.93, 0.0, 23.56], [1.47, 5.13, 23.56], [4.4, 3.11, 23.56], [0.08, 2.04, 23.56], [5.79, 6.2, 23.56], [2.85, 2.04, 23.56], [3.01, 6.2, 23.56], [1.47, 0.07, 24.97], [4.4, 8.17, 24.97], [1.47, 2.06, 25.03], [4.4, 6.18, 25.03], [1.47, 4.05, 25.08], [4.4, 4.19, 25.08], [2.93, 4.11, 26.48], [0.0, 4.11, 26.48], [4.4, 1.01, 26.46], [1.47, 7.29, 26.5], [3.01, 6.17, 26.49], [2.83, 2.06, 26.49], [5.79, 6.18, 26.5], [0.11, 2.06, 26.49], [4.38, 4.28, 27.93], [1.46, 4.05, 27.92], [4.39, 6.18, 27.9], [1.47, 2.09, 28.04], [4.39, 8.09, 27.93], [1.51, 0.07, 28.09], [5.81, 0.02, 29.27], [3.07, 0.1, 29.38], [1.43, 5.06, 29.46], [4.37, 3.15, 29.41], [5.83, 2.01, 29.28], [5.79, 6.19, 29.48], [2.91, 2.04, 29.33], [2.94, 6.23, 29.53], [4.53, 8.07, 30.77], [4.36, 6.15, 30.84], [4.38, 4.24, 31.0], [0.85, 8.07, 56.65], [5.35, 6.08, 56.11], [2.25, 8.12, 54.45], [5.18, 8.14, 54.44], [3.61, 5.91, 54.35], [3.68, 2.04, 54.5], [0.83, 3.99, 52.38], [5.11, 1.95, 52.34], [5.17, 6.07, 52.3], [0.84, 8.14, 52.27], [2.24, 3.99, 50.22], [5.18, 4.0, 50.22], [3.66, 1.83, 50.22], [3.65, 6.16, 50.22], [0.84, 8.12, 48.17], [5.15, 6.06, 48.11], [5.15, 1.94, 48.11], [0.84, 4.0, 48.05], [2.24, 8.11, 46.0], [5.18, 8.12, 46.0], [3.66, 5.95, 46.0], [3.65, 2.04, 46.0], [0.84, 4.0, 43.95], [5.15, 1.94, 43.89], [5.15, 6.06, 43.89], [0.84, 8.12, 43.83], [2.24, 3.99, 41.78], [5.18, 4.0, 41.78], [3.66, 1.83, 41.78], [3.65, 6.16, 41.78], [0.84, 8.12, 39.74], [5.15, 6.06, 39.68], [5.15, 1.94, 39.68], [0.84, 4.0, 39.62], [2.24, 8.11, 37.57], [5.18, 8.12, 37.57], [3.66, 5.95, 37.57], [3.65, 2.04, 37.57], [0.71, 4.07, 35.48], [5.23, 1.96, 35.54], [5.12, 6.11, 35.43], [0.85, 8.12, 35.4], [2.33, 4.05, 33.61], [5.12, 3.91, 33.1], [3.62, 1.79, 33.62], [3.6, 6.22, 33.39], [5.18, 1.43, 31.71], [1.32, 3.26, 31.47]], "relaxed_positions_A": [[1.46, 0.15, 7.35], [1.47, 1.89, 7.6], [1.47, 3.67, 7.45], [2.81, 4.22, 8.87], [0.12, 4.22, 8.86], [4.4, 1.18, 9.29], [1.46, 7.28, 8.84], [2.94, 6.17, 8.94], [2.91, 2.11, 8.94], [5.85, 6.17, 8.94], [0.02, 2.11, 8.95], [4.4, 4.18, 10.17], [1.46, 4.0, 10.34], [4.4, 6.18, 10.18], [1.46, 2.09, 10.45], [4.4, 8.12, 10.47], [1.47, 0.17, 10.41], [0.02, 8.2, 11.85], [2.91, 8.2, 11.85], [1.47, 5.12, 11.83], [4.4, 3.23, 11.8], [0.06, 2.06, 11.84], [5.75, 6.16, 11.83], [2.88, 2.06, 11.84], [3.04, 6.16, 11.83], [1.47, 0.07, 13.24], [4.4, 8.17, 13.24], [1.47, 2.06, 13.3], [4.4, 6.18, 13.3], [1.47, 4.05, 13.36], [4.4, 4.19, 13.36], [2.93, 4.12, 14.76], [5.87, 4.12, 14.76], [4.4, 1.01, 14.76], [1.47, 7.23, 14.76], [3.01, 6.16, 14.76], [2.85, 2.08, 14.76], [5.79, 6.16, 14.76], [0.08, 2.08, 14.76], [4.4, 4.19, 16.17], [1.47, 4.05, 16.17], [4.4, 6.18, 16.23], [1.47, 2.06, 16.23], [4.4, 8.17, 16.29], [1.47, 0.07, 16.29], [0.0, 0.0, 17.7], [2.93, 0.0, 17.7], [1.47, 5.13, 17.7], [4.4, 3.11, 17.7], [0.08, 2.04, 17.7], [5.79, 6.2, 17.7], [2.85, 2.04, 17.7], [3.01, 6.2, 17.7], [1.47, 0.07, 19.1], [4.4, 8.17, 19.1], [1.47, 2.06, 19.16], [4.4, 6.18, 19.16], [1.47, 4.05, 19.22], [4.4, 4.19, 19.22], [2.93, 4.12, 20.63], [0.0, 4.12, 20.63], [4.4, 1.01, 20.63], [1.47, 7.23, 20.63], [3.01, 6.16, 20.63], [2.85, 2.08, 20.63], [5.79, 6.16, 20.63], [0.08, 2.08, 20.63], [4.4, 4.19, 22.04], [1.47, 4.05, 22.04], [4.4, 6.18, 22.09], [1.47, 2.06, 22.09], [4.4, 8.17, 22.15], [1.47, 0.07, 22.15], [0.0, 0.0, 23.56], [2.93, 0.0, 23.56], [1.47, 5.13, 23.56], [4.4, 3.11, 23.56], [0.08, 2.04, 23.56], [5.79, 6.2, 23.56], [2.85, 2.04, 23.56], [3.01, 6.2, 23.56], [1.47, 0.07, 24.97], [4.4, 8.17, 24.97], [1.47, 2.06, 25.03], [4.4, 6.18, 25.03], [1.47, 4.05, 25.08], [4.4, 4.19, 25.08], [2.93, 4.11, 26.49], [0.0, 4.11, 26.49], [4.4, 1.05, 26.46], [1.47, 7.24, 26.49], [3.0, 6.15, 26.51], [2.84, 2.08, 26.47], [5.8, 6.15, 26.51], [0.09, 2.08, 26.46], [4.38, 4.2, 27.93], [1.47, 4.05, 27.91], [4.4, 6.14, 27.93], [1.47, 2.07, 28.05], [4.4, 8.12, 27.94], [1.51, 0.04, 28.06], [5.84, -0.0, 29.29], [3.05, 0.05, 29.36], [1.45, 5.13, 29.39], [4.38, 3.11, 29.47], [5.82, 1.98, 29.23], [5.81, 6.19, 29.48], [2.93, 1.99, 29.31], [2.96, 6.24, 29.53], [4.55, 8.14, 30.77], [4.36, 6.19, 30.85], [4.4, 4.27, 31.08], [0.83, 8.11, 56.69], [5.33, 6.13, 56.15], [2.23, 8.17, 54.49], [5.16, 8.18, 54.48], [3.59, 5.95, 54.39], [3.66, 2.08, 54.54], [0.81, 4.04, 52.42], [5.09, 1.99, 52.38], [5.15, 6.12, 52.34], [0.82, 8.19, 52.31], [2.22, 4.04, 50.25], [5.16, 4.04, 50.25], [3.63, 1.87, 50.25], [3.63, 6.2, 50.25], [0.82, 8.16, 48.21], [5.13, 6.1, 48.15], [5.13, 1.98, 48.14], [0.81, 4.04, 48.08], [2.22, 8.16, 46.04], [5.16, 8.16, 46.04], [3.63, 5.99, 46.04], [3.63, 2.08, 46.04], [0.82, 4.04, 43.99], [5.13, 1.98, 43.93], [5.13, 6.1, 43.93], [0.81, 8.16, 43.87], [2.22, 4.04, 41.82], [5.16, 4.04, 41.82], [3.63, 1.87, 41.82], [3.63, 6.2, 41.82], [0.82, 8.16, 39.78], [5.13, 6.1, 39.72], [5.13, 1.98, 39.71], [0.81, 4.04, 39.65], [2.22, 8.16, 37.61], [5.16, 8.16, 37.61], [3.63, 5.99, 37.61], [3.63, 2.08, 37.61], [0.69, 4.1, 35.5], [5.2, 1.99, 35.57], [5.1, 6.16, 35.49], [0.83, 8.16, 35.44], [2.29, 4.05, 33.62], [5.11, 3.93, 33.05], [3.62, 1.81, 33.61], [3.57, 6.22, 33.45], [5.22, 1.46, 31.69], [1.32, 3.26, 31.45]], "largest_force_eV_per_A": 0.069}, "notes_on_the_results": {"warnings": ["NiFe₂O₄'s bare levels, and so the dipole, are those of its partly filled plane, and may be far from a real surface's. So may the line-up, where the crystals hardly bond.", "Cu₃TaTe₄'s bare levels, and so the dipole, are those of its partly filled plane, and may be far from a real surface's. So may the line-up, where the crystals hardly bond.", "Alone, the slab of Cu₃TaTe₄ has rearranged, moving an atom of Cu by 3.2 Å. Its bare levels are that slab's, and the work is measured against it.", "The joined cell is the search's own, and wasn't started again from the lower bare film, so it may not be the lowest. A lower one would have a higher work, and could have another line-up and dipole.", "The comparison with measurements had each search's own bare slabs and joined cell, so it doesn't test a work that is found this way."]}, "run_times": ["structure search with the learned potential PET-MAD and D3 (160 atoms): 715 s on 16 vCPUs (AMD EPYC).", "r²SCAN+rVV10 potentials and edges of a bulk crystal in our DFT code, 2 runs (8 to 14 atoms): 8 to 14 s each on 16 vCPUs (AMD EPYC).", "HSE06 band edges of a bulk crystal in our DFT code, 2 runs (8 to 14 atoms): 18 to 34 s each on 16 vCPUs (AMD EPYC).", "r²SCAN+rVV10 relaxation of a slab in our DFT code, 3 runs (48 to 160 atoms): 83 to 3,503 s each on 16 vCPUs (AMD EPYC, Intel Xeon).", "r²SCAN+rVV10 single point of a slab in our DFT code (160 atoms): 798 s on 60 vCPUs (Intel Xeon).", "r²SCAN+rVV10 single point of a slab in our DFT code, 2 runs (48 to 112 atoms): 55 to 223 s each on 16 vCPUs (AMD EPYC, Intel Xeon).", "r²SCAN+rVV10 relaxation of the film that starts from the table's slab in our DFT code (48 atoms): 103 s on 16 vCPUs (Intel Xeon).", "r²SCAN+rVV10 single point of the film that starts from the table's slab in our DFT code (48 atoms): 76 s on 16 vCPUs (Intel Xeon).", "HSE06 band edges of NiFe₂O₄, at listed points and over the zone, in our DFT code (14 atoms): 43 s on 16 vCPUs (Intel Xeon).", "HSE06 band edges of Cu₃TaTe₄, at listed points and over the zone, in our DFT code (8 atoms): 28 s on 16 vCPUs (AMD EPYC)."]}